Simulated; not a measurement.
{"property": "wetting of a surface by a metal: the energies of its first pseudomorphic layers", "metal": "Cu", "substrate": "Au(100)", "series": ["Whole layers on Au(100), by the metal", "Whole layers of Cu, by the substrate"], "slab": "The slab was cut from the bulk crystal, and its lowest 2 atoms are held. Its cell has 9 atoms.", "method": "Plane-wave PAW DFT, with a dipole correction, a 17×17 k-mesh and 0.15 eV of Gaussian smearing, from which the energies are extrapolated to none. r²SCAN+rVV10 (cutoff 450 eV) chose the structures. PBEsol (420 eV), rev-vdW-DF2 (420 eV) and RPBE (420 eV) relaxed those again wherever they give a value, with no wider search. Each of these has its own lattice constant. In the DFT code each final energy had a search for lower electronic states with collinear spins, which doesn't try every magnetic order. There is no spin–orbit, zero-point or thermal term, and no vibrations were calculated. The free atom is in each method's lowest state, which needn't be the real atom's.", "search": "Each layer has one atom in the face's smallest cell. It was relaxed from each deep hollow of the best stack so far. Each method then relaxed the best again from a shifted start with no symmetry, while the other places may be saddles. The buried layer began as the first, with its atom and the substrate's top one swapped. The face's smallest cell allows nothing with a longer period, such as a slightly denser or looser layer, a dislocation, a ripple, or an alloy or antiferromagnetic order within a layer, any of which could lie lower. The clean face is unreconstructed too, which favours wetting where the real one reconstructs.", "definitions": "A layer's energy is the best stack's with it less the best without it, for each atom, over the unstrained bulk metal. If the first is negative, a whole layer is lower than large islands on this bare surface, so the metal wets it in equilibrium. If it's positive, this pseudomorphic layer alone doesn't wet.", "known_errors": "This method missed our own mark against measurements. In r²SCAN+rVV10 the first layer's sign gave the observed growth in 29 of 35 pairs, and wrongly said 'wets' in 1 and 'does not wet' in 5, while guessing that metals alone are wetted gets 29. Most of the latter misses are cobalt's. Real growth needn't be in equilibrium, and no nitride or carbide was among those pairs. On twelve of their own faces, metals' layers, which should be zero, were within 0.04 eV of it (about 1% of their cohesive energies). The smallest cell can hold a layer that isn't stable. Growing a stack layer by layer can miss a lower one. ", "layers'_energies_over_the_bulk_metal_eV": {"layer 1": {"r²SCAN+rVV10": 0.33, "PBEsol": 0.31, "rev-vdW-DF2": 0.28, "RPBE": 0.3}, "layer 2": {"r²SCAN+rVV10": 0.07, "PBEsol": 0.08, "rev-vdW-DF2": 0.06, "RPBE": 0.06}, "layer 3": {"r²SCAN+rVV10": 0.05, "PBEsol": 0.05, "rev-vdW-DF2": 0.05, "RPBE": 0.04}}, "agreement_on_the_sign": {"layer 1": "all 4 methods agree", "layer 2": "all 4 methods agree", "layer 3": "too close to tell, as a value is within 0.04 eV of zero"}, "first_layer's_change_of_the_surface_energy_J_per_m2": {"r²SCAN+rVV10": 0.62, "PBEsol": 0.61, "rev-vdW-DF2": 0.52, "RPBE": 0.54}, "first_layer's_binding_against_free_atoms_eV": {"r²SCAN+rVV10": 3.81, "PBEsol": 3.76, "rev-vdW-DF2": 3.32, "RPBE": 2.74}, "first_layer_buried_under_the_substrate's_top_layer_over_lying_on_it_eV": {"r²SCAN+rVV10": -0.53, "PBEsol": -0.51, "rev-vdW-DF2": -0.47, "RPBE": -0.49}, "free_atom's_unpaired_electrons": {"r²SCAN+rVV10": 1.0, "PBEsol": 1.0, "rev-vdW-DF2": 1.0, "RPBE": 1.0}, "bulk_metal_cohesive_energy_eV": {"r²SCAN+rVV10": 4.14, "PBEsol": 4.08, "rev-vdW-DF2": 3.6, "RPBE": 3.04}, "in_r²SCAN+rVV10": {"surface_cell_ang": [[2.9, 0.0], [0.0, 2.9]], "bulk_metal": "fcc, with a = 3.561 Å", "principal_strains_of_the_layers_percent": {"against its own fcc (100)": [15.2, 15.2], "against bcc (100) at the same volume per atom": [2.6, 2.6]}, "clean_slab": {"work_function_eV": 5.17}, "with 1 layer": {"neighbours_beneath_from_the_first_layer_up": ["4 Au at 2.59 Å, and straight above Au at a depth of 3.68 Å"], "bader_charges_from_the_first_layer_up_e": [0.22], "Hirshfeld_moments_from_the_first_layer_up_muB": [0.0], "top_layer's_d_band_centre_within_-10_to_8_eV_of_the_Fermi_level_eV": -2.15, "work_function_eV": 4.29, "atoms_ang": ["Au 0.000 0.000 2.000", "Au 1.450 1.450 4.050", "Au 0.000 0.000 6.102", "Au 1.450 1.450 8.161", "Au 0.000 0.000 10.216", "Au 1.450 1.450 12.274", "Au 0.000 0.000 14.329", "Au 1.450 1.450 16.386", "Au 0.000 0.000 18.480", "Cu 1.450 1.450 20.070"]}, "with 2 layers": {"neighbours_beneath_from_the_first_layer_up": ["4 Au at 2.67 Å, and straight above Au at a depth of 3.78 Å", "4 Cu at 2.43 Å, and straight above Au at a depth of 3.01 Å"], "bader_charges_from_the_first_layer_up_e": [0.16, 0.03], "Hirshfeld_moments_from_the_first_layer_up_muB": [0.0, 0.0], "top_layer's_d_band_centre_within_-10_to_8_eV_of_the_Fermi_level_eV": -2.21, "work_function_eV": 4.5, "atoms_ang": ["Au 0.000 0.000 2.000", "Au 1.450 1.450 4.050", "Au 0.000 0.000 6.100", "Au 1.450 1.450 8.152", "Au 0.000 0.000 10.205", "Au 1.450 1.450 12.259", "Au 0.000 0.000 14.310", "Au 1.450 1.450 16.363", "Au 0.000 0.000 18.433", "Cu 1.450 1.450 20.147", "Cu 2.900 2.900 21.444"]}, "with 3 layers": {"neighbours_beneath_from_the_first_layer_up": ["4 Au at 2.64 Å, and straight above Au at a depth of 3.74 Å", "4 Cu at 2.47 Å, and straight above Au at a depth of 3.04 Å", "4 Cu at 2.42 Å and 1 Cu at 2.66 Å, and straight above Cu at a depth of 2.66 Å"], "bader_charges_from_the_first_layer_up_e": [0.2, 0.0, 0.0], "Hirshfeld_moments_from_the_first_layer_up_muB": [0.0, 0.0, 0.0], "top_layer's_d_band_centre_within_-10_to_8_eV_of_the_Fermi_level_eV": -2.34, "work_function_eV": 4.32, "atoms_ang": ["Au 0.000 0.000 2.000", "Au 1.450 1.450 4.050", "Au 0.000 0.000 6.099", "Au 1.449 1.449 8.153", "Au -0.002 -0.002 10.205", "Au 1.448 1.448 12.261", "Au -0.003 -0.003 14.312", "Au 1.447 1.447 16.368", "Au -0.004 -0.004 18.446", "Cu 1.446 1.446 20.109", "Cu 2.896 2.896 21.485", "Cu 4.346 4.346 22.772"]}, "with the buried layer": {"top_atoms_ang": ["Au 0.000 0.000 14.308", "Au 1.450 1.450 16.383", "Cu 0.000 0.000 18.101", "Au 1.450 1.450 19.760"]}}, "run_times": ["r²SCAN+rVV10 relaxation of a bulk metal in the DFT code, 2 runs (1 atoms): 8 s each on 8 vCPUs (AMD EPYC).", "r²SCAN+rVV10 relaxation of a clean slab (9 atoms): 78 s on 16 vCPUs (AMD EPYC).", "r²SCAN+rVV10 relaxation of whole layers, with the search for lower states, in the DFT code, 4 runs (10 to 12 atoms): 92 to 157 s each on 8 vCPUs (AMD EPYC).", "r²SCAN+rVV10 relaxation of whole layers from a shifted start, with no symmetry, in the DFT code, 8 runs (10 to 12 atoms): 66 to 119 s each on 8 vCPUs (AMD EPYC).", "PBEsol relaxation of a bulk metal in the DFT code, 2 runs (1 atoms): 7 s each on 8 vCPUs (AMD EPYC).", "PBEsol relaxation of a clean slab (9 atoms): 11 s on 16 vCPUs (AMD EPYC).", "PBEsol relaxation of whole layers, with the search for lower states, in the DFT code, 4 runs (10 to 12 atoms): 50 to 81 s each on 8 vCPUs (AMD EPYC).", "PBEsol relaxation of whole layers from a shifted start, with no symmetry, in the DFT code, 4 runs (10 to 12 atoms): 56 to 78 s each on 8 vCPUs (AMD EPYC).", "rev-vdW-DF2 relaxation of a bulk metal in the DFT code, 2 runs (1 atoms): 7 to 8 s each on 8 vCPUs (AMD EPYC).", "rev-vdW-DF2 relaxation of a clean slab (9 atoms): 9 s on 16 vCPUs (AMD EPYC).", "rev-vdW-DF2 relaxation of whole layers, with the search for lower states, in the DFT code, 4 runs (10 to 12 atoms): 50 to 88 s each on 8 vCPUs (AMD EPYC).", "rev-vdW-DF2 relaxation of whole layers from a shifted start, with no symmetry, in the DFT code, 4 runs (10 to 12 atoms): 42 to 118 s each on 8 vCPUs (AMD EPYC, Intel Xeon).", "RPBE relaxation of a bulk metal in the DFT code, 2 runs (1 atoms): 6 to 7 s each on 8 vCPUs (AMD EPYC).", "RPBE relaxation of a clean slab (9 atoms): 8 s on 16 vCPUs (AMD EPYC).", "RPBE relaxation of whole layers, with the search for lower states, in the DFT code, 4 runs (10 to 12 atoms): 51 to 83 s each on 8 vCPUs (AMD EPYC).", "RPBE relaxation of whole layers from a shifted start, with no symmetry, in the DFT code, 4 runs (10 to 12 atoms): 40 to 82 s each on 8 vCPUs (AMD EPYC).", "r²SCAN+rVV10 single point of a clean slab, with the search for lower states, in the DFT code (9 atoms): 63 s on 16 vCPUs (AMD EPYC).", "r²SCAN+rVV10 states of a free atom in the DFT code (1 atoms): 31 s on 8 vCPUs (AMD EPYC).", "PBEsol single point of a clean slab, with the search for lower states, in the DFT code (9 atoms): 38 s on 16 vCPUs (AMD EPYC).", "PBEsol states of a free atom in the DFT code (1 atoms): 11 s on 8 vCPUs (AMD EPYC).", "rev-vdW-DF2 single point of a clean slab, with the search for lower states, in the DFT code (9 atoms): 39 s on 16 vCPUs (AMD EPYC).", "rev-vdW-DF2 states of a free atom in the DFT code (1 atoms): 23 s on 8 vCPUs (AMD EPYC).", "RPBE single point of a clean slab, with the search for lower states, in the DFT code (9 atoms): 40 s on 16 vCPUs (AMD EPYC).", "RPBE states of a free atom in the DFT code (1 atoms): 11 s on 8 vCPUs (AMD EPYC)."]}